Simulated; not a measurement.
{"formula": "LiGd2OsO6", "space_group": "P2_1/c", "property": "effective masses", "method": {"name": "r²SCAN without spin–orbit coupling or phonons, as the bare bands' conductivity masses, averaged over each edge's carriers at 300 K", "program": "The DFT code and BoltzTraP2 26.3.1"}, "notes": ["A carrier's mass is the harmonic mean over directions.", "The distance to the next band is the least at one k-point, among the states within 0.1 eV of the edge.", "Spin–orbit coupling on its heavy atoms can change the masses markedly.", "The moments are held in their order, which a real crystal may have lost at 300 K. Another order, even of nearly the same energy, can halve or double a heavy mass.", "The remaining notes are on the crystal's structure and ground state.", "A non-collinear magnetic order, of which none was calculated, may be lower.", "With spin–orbit coupling a gap in r²SCAN is usually too narrow, so it needn't be nearer the real one than the gap without.", "The magnetic orders were compared without spin–orbit coupling, which is strong on Os, and can change which is lowest.", "r²SCAN can choose the wrong magnetic order, or give one to a crystal that really has none."], "caution": "Some of these results are doubtful; see the notes after them.", "values": {"electron_mass_mₑ": 13, "electron_masses_by_direction_mₑ": {"normal to the ab plane": 9.7, "along b": 13, "along a": 19}, "electron_density_of_states_mass_mₑ": 10, "effective_density_of_conduction_states_at_300_K_per_cm3": 8.2e+20, "distance_to_the_next_conduction_band_of_its_spin_eV": 0.0, "hole_mass_mₑ": 10, "hole_masses_by_direction_mₑ": {"at 14° from c": 4.8, "along b": 18, "at 14° from the normal to the bc plane": 29}, "hole_density_of_states_mass_mₑ": 11, "effective_density_of_valence_states_at_300_K_per_cm3": 9.5e+20, "distance_to_the_next_valence_band_of_its_spin_eV": 0.0}, "structure": {"cell": {"a": 5.337, "b": 5.733, "c": 9.244, "beta": 124.49}, "sites": [["Li", "2a", 0, 0, 0], ["Gd", "4e", 0.2293, 0.0759, 0.7486], ["Os", "2d", 0.5, 0, 0.5], ["O", "4e", 0.1461, 0.182, 0.448], ["O", "4e", 0.2658, 0.708, 0.4409], ["O", "4e", 0.366, 0.0381, 0.2553]], "relaxed_in": "r²SCAN", "starting_structure": "a guess, made by putting other elements into another crystal's structure, and relaxing or resizing it with learned potentials"}, "ground_state": {"method": "r²SCAN", "program": "dft", "energy_above_hull_meV_per_atom": 0, "magnetic_order": "antiferromagnetic"}, "notes_on_the_results": {"notes": ["The gap of these bands, 1.37 eV, is well under HSE06's, 2.61, so their edges may be other states than the real ones, or have other shapes.", "The magnetic cell is twice as large as the crystal's primitive cell. That folds the bands, so the next band can be the same one, brought from another wavevector.", "The remaining notes are on the crystal's structure and ground state.", "In rougher runs, whose k-points may differ, another magnetic order lies only 2.3 meV per Gd or Os atom above the one that is given, and has a gap in r²SCAN that is about 0.3 eV narrower.", "The ground state's band edges weren't searched for again with spin–orbit coupling, so its gap with that may be too wide.", "Without a U, the gap in r²SCAN of a compound with moments on an open d shell can be several times too narrow."], "on_the_method": {"known_error": "We have no test on magnets or on bands as narrow as its electrons' and holes', whose masses depend strongly on the functional, and whose real carriers often hop as small polarons."}}, "run_times": {"this_property": ["r²SCAN single point with band energies, 8 runs (40 atoms, 96 k-points, spin-polarised): from 32 s (bands at 2 k-points) to 6.7 min (bands at 226 k-points) on 16 vCPUs, summing to 29 min.", "BoltzTraP2, band interpolation and Boltzmann transport (40 atoms, 24 bands, 284 irreducible k-points): 7 s on 4 vCPUs (Intel Xeon).", "Together these used 7.9 vCPU-hours."]}}